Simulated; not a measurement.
{"material": "P4₃2₁2 SiO₂(101) on C2/m Gd₃BiO₃(100)", "family": "junctions of semiconductors and insulators", "design": {"substrate": "Gd3BiO3", "film": "SiO2 P4_32_12", "fit": 1}, "method": "One abrupt interface between two stoichiometric slabs in vacuum, at 0 K, with the film strained to the substrate. Indices are on the axes of each space group's standard setting. Each crystal was relaxed beforehand in r²SCAN+rVV10 in VASP. The learned potential PET-MAD ranked its faces and endings, and with D3 chose the arrangement, and but for magnetic metals and some other magnets set the film's thinning and inner displacements and each slab's far face, which DFT holds as they are. r²SCAN+rVV10 in our DFT code (PAW, 480 eV, dipole correction) relaxed up to 6 Å on each side of the interface, and the same atoms of each slab alone, for up to three pairs of endings. The values are those of the pair with the highest work of separation less the cost of its two cuts, which is the potential's less what the bare slabs gain in DFT. Band edges are those of the unstrained bulk crystals in HSE06, plus any spin–orbit shift from r²SCAN in VASP, lined up by the atoms' potentials in each slab's middle, and followed to the interface along any field there.", "check_against_measurements": {"summary": "The valence offsets were compared with published measurements on 103 pairs, whatever face was measured, and the conduction offsets on 40, many of them derived from measured gaps. They were 0.91 and 0.93 eV off (root mean square). Half of the valence offsets were within 0.38 eV, but 19 missed by over 1 eV, and the worst by 3.9 eV. Sorted afterwards, those with a face that is said to be made neutral by a partly filled plane, or with a warning of a field, did no better than predicting no change, and those with a gap of over 6 eV were about 1.2 eV off. The work and the dipole are unchecked. About a fifth of the library was added after this comparison: most of its magnets, ordered alloys and semimetals, every crystal of over 24 atoms, and those with Pr, Nd or a noble gas.", "properties": {"valence offset": {"bar": "missed, with a mean error in a change of 0.92 eV, against a bar of 0.35 and 1.76 for predicting no change", "least_change_taken_as_resolved": "0.95 eV"}, "conduction offset": {"bar": "missed, with a mean error in a change of 0.70 eV, against a bar of 0.35 and 1.42 for predicting no change", "least_change_taken_as_resolved": "0.95 eV"}}}, "known_limit": "Where our DFT code holds a lanthanide's 4f shell in the core, it uses pslibrary's PAW files with an added f projector. That projector was set by agreement with VASP, so a repeat in VASP isn't wholly independent.", "warnings": ["Spin–orbit coupling may close or invert Gd₃BiO₃'s gap, which these edges don't allow for, so they may be out by a few tenths of an eV.", "The 4f electrons of Gd are held in the core, as for a trivalent atom, by pslibrary's PAW files with an added f projector that was set by agreement with VASP.", "Only those faces of SiO₂ that have small cells were tried, so it may have one of lower energy.", "This form of SiO₂ is keatite, and not cristobalite.", "Nothing tests how far the two crystals would react in time, or whether this interface could be grown. Other faces, endings or oxygen contents can give very different values."], "caution": "Some of these results are doubtful; see the notes after them.", "substrate": {"formula": "Gd3BiO3", "space_group": "C2/m", "lattice_lengths_A": [13.196, 3.935, 11.794], "face": "(100)", "cells_in_the_ending": 1, "outer_planes_before_relaxing": "O, Gd₂Bi at 0.7 Å, GdO at 1.1 Å, O at 1.5 Å", "on_the_relaxed_bare_face": "each element's outermost atom lies at a depth of 0.0 Å for O, 0.4 Å for Bi and 0.6 Å for Gd", "hse06_gap_eV": 0.62, "r2scan_rvv10_gap_without_spin_orbit_coupling_eV": 0.48, "spin_orbit_coupling_included": true, "bare_ionisation_energy_eV": 2.55, "bare_electron_affinity_eV": 1.93}, "film": {"formula": "SiO2", "space_group": "P4_32_12", "lattice_lengths_A": [7.518, 7.518, 8.595], "face": "(101)", "cells_in_the_ending": 1, "outer_planes_before_relaxing": "SiO₂, O₂ at 0.5 Å, Si₃O₃ at 0.9 Å, O₂ at 1.7 Å", "on_the_relaxed_bare_face": "each element's outermost atom lies at a depth of 0.0 Å for O and 0.3 Å for Si", "note": "The lattice lengths are the unstrained crystal's, and the bare levels the strained film's.", "hse06_gap_eV": 7.59, "r2scan_rvv10_gap_without_spin_orbit_coupling_eV": 6.26, "spin_orbit_coupling_included": false, "bare_ionisation_energy_eV": 9.54, "bare_electron_affinity_eV": 1.95}, "fit": "1 cell of SiO₂(101) on 2 of Gd₃BiO₃(100), with [010] along [010], in 92.8 Å² and 256 atoms; the film is strained by +4.7% and +3.3% in the plane and −2.7% along its normal", "values": {"valence_offset_eV": -6.13, "conduction_offset_eV": 0.84, "work_of_separation_J_per_m2": 2.25, "shortest_distance_across_A": 1.61, "interface_dipole_eV": 0.86, "alignment": "straddling (type I), with the lower conduction edge in Gd₃BiO₃ and the higher valence edge in Gd₃BiO₃"}, "standard_errors": {}, "definitions": {"valence_offset_eV": "The film's valence edge less the substrate's.", "conduction_offset_eV": "The film's conduction edge less the substrate's.", "work_of_separation_J_per_m2": "The energy to part the interface into two relaxed slabs, with the film still strained.", "shortest_distance_across_A": "The shortest distance between an atom of the substrate and one of the film.", "interface_dipole_eV": "How far joining raises the film's levels against the substrate's, from where a common vacuum level puts them."}, "search": ["the learned potential PET-MAD, with D3's dispersion, relaxed 32 placings, and has a work of separation of 2.39 J/m² for this one", "Gd₃BiO₃ ends, before relaxing and in one cell of its face, in O, Gd₂Bi at 0.7 Å, GdO at 1.1 Å, O at 1.5 Å", "SiO₂ ends, before relaxing and in one cell of its face, in SiO₂, O₂ at 0.5 Å, Si₃O₃ at 0.9 Å, O₂ at 1.7 Å", "SiO₂ is chiral, and the search may have laid it in either hand", "the potential has no spin, and was given Y in place of Gd"], "other_endings": [], "bonding": "shortest distance across 1.61 Å (Si–O, the film's atom first); contacts within 1.17 times their covalent radii and 0.7 Å of both atoms' shortest: Si–O 1.1 per nm² at 1.61 Å, O–Gd 6.5 per nm² at 2.17–2.97 Å, Si–Bi 1.1 per nm² at 2.59 Å", "structure": {"cell_A": [[7.869, 0.0, 0.0], [0.0, 11.794, 0.0], [0.0, 0.0, 57.6]], "symbols": "O Bi Gd Gd Gd O O O O Gd Gd Gd Bi O O Bi Gd Gd Gd O O O O Gd Gd Gd Bi O O Bi Gd Gd Gd O O O O Gd Gd Gd Bi O O Bi Gd Gd Gd O O O O Gd Gd Gd Bi O O Bi Gd Gd Gd O O O O Gd Gd Gd Bi O O Bi Gd Gd Gd O O O O Gd Gd Gd Bi O O Bi Gd Gd Gd O O O O Gd Gd Gd Bi O O Bi Gd Gd Gd O O O O Gd Gd Gd Bi O Si O O O O O Si O Si O Si O O O O Si O Si Si O Si O O O O Si O Si O Si O O O O O Si Si O O O O O Si O Si O Si O O O O Si O Si Si O Si O O O O Si O Si O Si O O O O O Si Si O O O O O Si O Si O Si O O O O Si O Si Si O Si O O O O Si O Si O Si O O O O O Si Si O O O O O Si O Si O Si O O O O Si O Si Si O Si O O O O Si O Si O Si O O O O O Si", "substrate_atoms": 112, "positions_from_the_learned_potential_A": [[3.93, 2.96, 6.86], [1.96, 8.06, 7.08], [7.87, 5.14, 7.49], [7.87, 10.63, 7.54], [1.97, 2.32, 7.67], [1.96, 11.75, 7.82], [1.97, 4.48, 8.19], [3.93, 5.83, 9.59], [7.87, 10.35, 9.75], [7.87, 7.99, 9.9], [1.96, 11.49, 10.23], [1.97, 5.07, 10.38], [0.0, 2.2, 10.36], [1.97, 7.56, 10.96], [1.97, 11.38, 12.43], [3.93, 4.95, 13.09], [1.97, 2.1, 13.11], [1.97, 7.51, 13.2], [0.0, 10.92, 13.47], [3.93, 8.6, 13.56], [0.0, 1.31, 13.89], [1.97, 2.69, 15.3], [1.97, 7.19, 15.63], [1.97, 4.87, 15.72], [3.93, 8.28, 16.0], [3.93, 1.89, 16.09], [1.97, 10.84, 16.1], [0.0, 4.41, 16.76], [3.93, 8.22, 18.22], [1.97, 1.79, 18.88], [0.0, 10.74, 18.9], [0.0, 4.35, 18.99], [1.97, 7.76, 19.26], [1.97, 5.45, 19.35], [1.97, 9.94, 19.69], [3.93, 11.33, 21.09], [0.0, 4.03, 21.43], [0.0, 1.71, 21.52], [1.97, 5.12, 21.79], [1.97, 10.53, 21.88], [0.0, 7.68, 21.9], [1.97, 1.25, 22.56], [1.96, 5.05, 24.06], [3.93, 10.42, 24.54], [1.92, 7.47, 24.77], [2.04, 1.23, 24.78], [7.8, 4.53, 25.09], [3.93, 2.37, 25.09], [7.83, 6.68, 25.43], [1.78, 8.1, 26.97], [2.11, 0.86, 27.11], [2.06, 10.31, 27.15], [3.99, 1.88, 27.89], [4.05, 7.51, 27.63], [2.01, 4.46, 27.79], [7.84, 10.96, 28.06], [7.87, 2.96, 6.86], [5.9, 8.06, 7.08], [3.93, 5.14, 7.49], [3.93, 10.63, 7.54], [5.9, 2.32, 7.67], [5.9, 11.75, 7.82], [5.9, 4.48, 8.19], [7.87, 5.83, 9.59], [3.93, 10.35, 9.75], [3.93, 7.99, 9.9], [5.9, 11.49, 10.23], [5.9, 5.07, 10.38], [3.93, 2.2, 10.36], [5.9, 7.56, 10.96], [5.9, 11.38, 12.43], [7.87, 4.95, 13.09], [5.9, 2.1, 13.11], [5.9, 7.51, 13.2], [3.93, 10.92, 13.47], [7.87, 8.6, 13.56], [3.93, 1.31, 13.89], [5.9, 2.69, 15.3], [5.9, 7.19, 15.63], [5.9, 4.87, 15.72], [7.87, 8.28, 16.0], [7.87, 1.89, 16.09], [5.9, 10.84, 16.1], [3.93, 4.41, 16.76], [7.87, 8.22, 18.22], [5.9, 1.79, 18.88], [3.93, 10.74, 18.9], [3.93, 4.35, 18.99], [5.9, 7.76, 19.26], [5.9, 5.45, 19.35], [5.9, 9.94, 19.69], [7.87, 11.33, 21.09], [3.93, 4.03, 21.43], [3.93, 1.71, 21.52], [5.9, 5.12, 21.79], [5.9, 10.53, 21.88], [3.93, 7.68, 21.9], [5.9, 1.25, 22.56], [5.9, 5.05, 24.0], [0.02, 10.43, 24.58], [5.9, 7.5, 24.59], [5.85, 1.27, 24.78], [3.98, 4.61, 25.11], [0.05, 2.24, 25.35], [3.93, 6.81, 25.49], [6.0, 8.2, 26.65], [5.81, 0.85, 27.07], [5.81, 10.36, 27.09], [0.02, 1.6, 27.58], [7.66, 7.14, 27.6], [5.97, 4.42, 27.83], [3.96, 9.71, 27.94], [4.81, 10.68, 49.54], [2.34, 1.66, 50.74], [5.91, 11.29, 50.59], [3.3, 11.14, 49.61], [6.58, 1.94, 49.77], [0.57, 11.77, 49.53], [6.43, 3.41, 49.24], [5.01, 9.13, 49.27], [2.17, 0.63, 49.62], [0.04, 7.28, 49.67], [6.91, 0.33, 49.61], [7.74, 4.2, 48.98], [4.99, 3.98, 49.09], [4.47, 6.53, 48.64], [2.45, 4.7, 48.56], [5.0, 7.98, 48.09], [2.35, 1.11, 48.06], [0.11, 7.52, 48.14], [3.99, 5.05, 48.24], [5.88, 11.69, 48.27], [0.99, 4.69, 47.84], [6.48, 7.89, 47.47], [0.59, 6.13, 47.29], [1.18, 8.67, 47.59], [3.88, 8.51, 47.05], [2.71, 0.48, 46.63], [4.26, 4.64, 46.71], [5.82, 0.4, 46.62], [0.85, 3.54, 46.71], [2.4, 9.06, 46.63], [4.3, 0.87, 46.35], [2.54, 10.68, 46.5], [6.95, 1.57, 46.43], [1.67, 1.22, 45.61], [6.16, 10.87, 45.8], [0.46, 2.29, 45.75], [4.25, 5.09, 45.16], [2.15, 8.41, 45.17], [5.58, 6.02, 45.0], [2.86, 5.87, 44.81], [6.25, 8.56, 44.55], [0.28, 6.68, 44.44], [6.15, 10.16, 44.34], [4.4, 3.74, 44.28], [1.87, 7.07, 44.33], [0.22, 2.87, 44.26], [6.57, 7.01, 44.18], [7.52, 10.67, 43.62], [4.78, 10.55, 43.56], [4.16, 1.31, 43.17], [2.23, 11.26, 42.99], [4.59, 2.86, 42.93], [2.27, 7.42, 42.82], [7.75, 2.61, 42.71], [3.81, 11.57, 42.74], [6.21, 6.76, 42.63], [0.66, 11.32, 42.52], [6.16, 2.92, 42.46], [0.23, 1.07, 42.28], [0.85, 3.63, 41.89], [3.58, 3.5, 41.83], [2.63, 7.17, 41.27], [4.16, 11.31, 41.19], [5.8, 7.12, 41.12], [0.47, 10.44, 41.17], [2.22, 4.01, 41.11], [4.21, 7.51, 41.01], [2.32, 5.62, 40.91], [6.79, 8.32, 40.64], [1.64, 8.15, 40.44], [6.08, 5.77, 40.27], [0.31, 9.09, 40.29], [4.25, 11.77, 39.65], [2.15, 3.3, 39.67], [5.58, 0.91, 39.5], [2.86, 0.75, 39.3], [6.25, 3.45, 39.04], [0.28, 1.57, 38.93], [6.15, 5.05, 38.84], [4.4, 10.42, 38.77], [1.87, 1.96, 38.82], [0.22, 9.55, 38.75], [6.57, 1.9, 38.67], [7.52, 5.56, 38.11], [4.78, 5.43, 38.05], [4.16, 7.99, 37.67], [2.23, 6.15, 37.49], [4.59, 9.54, 37.42], [2.27, 2.31, 37.31], [7.75, 9.29, 37.2], [3.81, 6.46, 37.23], [6.21, 1.65, 37.12], [0.66, 6.2, 37.01], [6.16, 9.6, 36.95], [0.23, 7.76, 36.77], [0.85, 10.31, 36.38], [3.58, 10.18, 36.32], [2.63, 2.06, 35.76], [4.16, 6.2, 35.68], [5.8, 2.0, 35.61], [0.47, 5.33, 35.66], [2.22, 10.7, 35.6], [4.21, 2.4, 35.5], [2.32, 0.51, 35.4], [6.79, 3.21, 35.13], [1.64, 3.04, 34.94], [6.08, 0.66, 34.76], [0.31, 3.98, 34.78], [4.16, 6.82, 34.22], [2.14, 10.0, 34.13], [5.29, 8.0, 34.16], [2.67, 7.41, 33.93], [6.26, 10.33, 33.28], [0.09, 8.34, 33.83], [6.19, 0.15, 33.24], [4.52, 5.62, 33.2], [1.66, 8.6, 33.51], [0.26, 4.46, 33.24], [6.46, 8.72, 33.32], [7.59, 0.74, 32.6], [4.91, 0.63, 32.34], [4.22, 3.15, 32.13], [2.3, 1.3, 31.95], [4.68, 4.68, 31.9], [1.79, 8.74, 31.9], [7.8, 4.4, 31.67], [3.88, 1.65, 31.56], [6.3, 8.14, 31.8], [0.74, 1.39, 31.54], [6.24, 4.72, 31.4], [0.31, 2.9, 31.11], [0.91, 5.48, 30.91], [3.67, 5.32, 30.78], [2.58, 8.83, 30.52], [4.04, 1.55, 29.97], [5.75, 8.81, 30.45], [0.49, 0.53, 30.12], [2.28, 5.71, 30.05], [4.15, 9.19, 30.67], [2.47, 7.37, 29.73], [6.71, 10.18, 30.27], [1.6, 9.9, 29.67], [5.98, 7.89, 29.17], [0.2, 10.79, 29.66]], "relaxed_positions_A": [[3.93, 2.96, 6.86], [1.96, 8.06, 7.08], [7.87, 5.14, 7.49], [7.87, 10.63, 7.54], [1.97, 2.32, 7.67], [1.96, 11.75, 7.82], [1.97, 4.48, 8.19], [3.93, 5.83, 9.59], [7.87, 10.35, 9.75], [7.87, 7.99, 9.9], [1.96, 11.49, 10.23], [1.97, 5.07, 10.38], [0.0, 2.2, 10.36], [1.97, 7.56, 10.96], [1.97, 11.38, 12.43], [3.93, 4.95, 13.09], [1.97, 2.1, 13.11], [1.97, 7.51, 13.2], [0.0, 10.92, 13.47], [3.93, 8.6, 13.56], [0.0, 1.31, 13.89], [1.97, 2.69, 15.3], [1.97, 7.19, 15.63], [1.97, 4.87, 15.72], [3.93, 8.28, 16.0], [3.93, 1.89, 16.09], [1.97, 10.84, 16.1], [0.0, 4.41, 16.76], [3.93, 8.22, 18.22], [1.97, 1.79, 18.88], [0.0, 10.74, 18.9], [0.0, 4.35, 18.99], [1.97, 7.76, 19.26], [1.97, 5.45, 19.35], [1.97, 9.94, 19.69], [3.93, 11.33, 21.09], [0.0, 4.03, 21.43], [0.0, 1.71, 21.52], [1.97, 5.12, 21.79], [1.97, 10.53, 21.88], [0.0, 7.68, 21.9], [1.97, 1.25, 22.56], [1.96, 5.04, 24.07], [3.94, 10.43, 24.59], [1.92, 7.54, 24.75], [2.03, 1.2, 24.81], [7.8, 4.55, 25.08], [3.92, 2.35, 25.11], [7.83, 6.71, 25.46], [1.81, 8.11, 27.0], [2.09, 0.91, 27.16], [2.06, 10.33, 27.2], [3.98, 1.95, 27.92], [4.04, 7.46, 27.66], [1.96, 4.49, 27.81], [7.84, 10.98, 28.17], [7.87, 2.96, 6.86], [5.9, 8.06, 7.08], [3.93, 5.14, 7.49], [3.93, 10.63, 7.54], [5.9, 2.32, 7.67], [5.9, 11.75, 7.82], [5.9, 4.48, 8.19], [7.87, 5.83, 9.59], [3.93, 10.35, 9.75], [3.93, 7.99, 9.9], [5.9, 11.49, 10.23], [5.9, 5.07, 10.38], [3.93, 2.2, 10.36], [5.9, 7.56, 10.96], [5.9, 11.38, 12.43], [7.87, 4.95, 13.09], [5.9, 2.1, 13.11], [5.9, 7.51, 13.2], [3.93, 10.92, 13.47], [7.87, 8.6, 13.56], [3.93, 1.31, 13.89], [5.9, 2.69, 15.3], [5.9, 7.19, 15.63], [5.9, 4.87, 15.72], [7.87, 8.28, 16.0], [7.87, 1.89, 16.09], [5.9, 10.84, 16.1], [3.93, 4.41, 16.76], [7.87, 8.22, 18.22], [5.9, 1.79, 18.88], [3.93, 10.74, 18.9], [3.93, 4.35, 18.99], [5.9, 7.76, 19.26], [5.9, 5.45, 19.35], [5.9, 9.94, 19.69], [7.87, 11.33, 21.09], [3.93, 4.03, 21.43], [3.93, 1.71, 21.52], [5.9, 5.12, 21.79], [5.9, 10.53, 21.88], [3.93, 7.68, 21.9], [5.9, 1.25, 22.56], [5.89, 5.04, 24.01], [0.01, 10.44, 24.62], [5.9, 7.57, 24.59], [5.86, 1.25, 24.82], [3.97, 4.61, 25.13], [0.05, 2.25, 25.39], [3.92, 6.82, 25.5], [5.99, 8.2, 26.69], [5.81, 0.88, 27.14], [5.81, 10.36, 27.17], [0.0, 1.7, 27.62], [7.69, 7.12, 27.65], [5.95, 4.44, 27.75], [3.95, 9.69, 28.04], [4.81, 10.68, 49.62], [2.34, 1.66, 50.81], [5.91, 11.28, 50.66], [3.3, 11.14, 49.68], [6.58, 1.94, 49.84], [0.56, 11.77, 49.6], [6.43, 3.4, 49.31], [5.01, 9.13, 49.34], [2.16, 0.63, 49.7], [0.03, 7.27, 49.74], [6.91, 0.33, 49.69], [7.73, 4.2, 49.05], [4.98, 3.98, 49.17], [4.46, 6.53, 48.71], [2.45, 4.69, 48.63], [5.0, 7.98, 48.16], [2.34, 1.1, 48.13], [0.11, 7.51, 48.21], [3.99, 5.04, 48.32], [5.88, 11.69, 48.35], [0.99, 4.69, 47.92], [6.47, 7.88, 47.54], [0.58, 6.12, 47.37], [1.18, 8.66, 47.67], [3.87, 8.5, 47.13], [2.71, 0.48, 46.7], [4.26, 4.64, 46.79], [5.81, 0.39, 46.7], [0.85, 3.53, 46.78], [2.4, 9.06, 46.7], [4.3, 0.87, 46.42], [2.53, 10.68, 46.58], [6.95, 1.56, 46.5], [1.67, 1.22, 45.69], [6.15, 10.87, 45.88], [0.45, 2.29, 45.83], [4.24, 5.09, 45.24], [2.14, 8.41, 45.25], [5.57, 6.02, 45.08], [2.85, 5.86, 44.89], [6.24, 8.56, 44.62], [0.27, 6.67, 44.52], [6.15, 10.16, 44.42], [4.39, 3.73, 44.36], [1.86, 7.06, 44.41], [0.22, 2.87, 44.34], [6.56, 7.01, 44.25], [7.51, 10.67, 43.69], [4.78, 10.54, 43.63], [4.16, 1.31, 43.25], [2.22, 11.26, 43.07], [4.59, 2.86, 43.01], [2.27, 7.42, 42.9], [7.74, 2.61, 42.78], [3.81, 11.56, 42.82], [6.21, 6.76, 42.7], [0.65, 11.31, 42.6], [6.15, 2.91, 42.53], [0.22, 1.07, 42.36], [0.84, 3.63, 41.97], [3.58, 3.5, 41.91], [2.63, 7.16, 41.35], [4.15, 11.31, 41.26], [5.79, 7.11, 41.19], [0.47, 10.44, 41.25], [2.22, 4.01, 41.18], [4.21, 7.5, 41.09], [2.31, 5.62, 40.98], [6.78, 8.32, 40.71], [1.63, 8.15, 40.52], [6.08, 5.77, 40.35], [0.31, 9.09, 40.36], [4.24, 11.77, 39.73], [2.14, 3.3, 39.74], [5.57, 0.91, 39.57], [2.85, 0.75, 39.38], [6.24, 3.44, 39.11], [0.27, 1.56, 39.01], [6.15, 5.05, 38.91], [4.39, 10.42, 38.85], [1.86, 1.95, 38.9], [0.22, 9.55, 38.83], [6.56, 1.9, 38.74], [7.51, 5.56, 38.18], [4.78, 5.43, 38.12], [4.16, 7.99, 37.74], [2.22, 6.14, 37.56], [4.59, 9.54, 37.5], [2.27, 2.31, 37.39], [7.74, 9.29, 37.28], [3.81, 6.45, 37.31], [6.21, 1.64, 37.2], [0.65, 6.2, 37.09], [6.15, 9.6, 37.03], [0.22, 7.75, 36.85], [0.84, 10.31, 36.46], [3.58, 10.18, 36.4], [2.63, 2.05, 35.84], [4.15, 6.2, 35.76], [5.79, 2.0, 35.68], [0.47, 5.33, 35.74], [2.22, 10.69, 35.67], [4.21, 2.39, 35.58], [2.31, 0.5, 35.47], [6.78, 3.21, 35.21], [1.63, 3.03, 35.01], [6.08, 0.66, 34.84], [0.31, 3.98, 34.86], [4.18, 6.81, 34.28], [2.14, 9.99, 34.22], [5.31, 7.99, 34.25], [2.68, 7.41, 34.02], [6.27, 10.32, 33.38], [0.1, 8.32, 33.9], [6.2, 0.14, 33.31], [4.54, 5.62, 33.26], [1.67, 8.59, 33.56], [0.24, 4.47, 33.33], [6.47, 8.71, 33.38], [7.62, 0.73, 32.74], [4.93, 0.63, 32.42], [4.25, 3.15, 32.23], [2.33, 1.31, 32.09], [4.7, 4.68, 31.95], [1.81, 8.73, 31.97], [7.82, 4.39, 31.75], [3.9, 1.66, 31.64], [6.29, 8.13, 31.88], [0.77, 1.37, 31.66], [6.26, 4.73, 31.48], [0.31, 2.87, 31.25], [0.96, 5.45, 31.01], [3.69, 5.32, 30.84], [2.59, 8.81, 30.57], [4.03, 1.56, 30.06], [5.76, 8.82, 30.51], [0.55, 0.5, 30.27], [2.3, 5.67, 30.08], [4.16, 9.18, 30.75], [2.45, 7.35, 29.8], [6.72, 10.19, 30.39], [1.61, 9.87, 29.75], [6.02, 7.92, 29.23], [0.21, 10.78, 29.75]], "largest_force_eV_per_A": 0.044}, "notes_on_the_results": {"warnings": ["Alone, the slab of Gd₃BiO₃ has states deep in its gap, as a face that isn't fully reconstructed does. Its bare levels, the dipole and the work may therefore be far from a real surface's, and so may the line-up where the crystals hardly bond.", "The slab of SiO₂ carries a field, by which its levels are put 0.22 eV lower at the interface than in its middle. The values are less sure for that.", "Alone, the slab of SiO₂ has states deep in its gap, as a face that isn't fully reconstructed does. Its bare levels, the dipole and the work may therefore be far from a real surface's, and so may the line-up where the crystals hardly bond.", "Alone, the slab of Gd₃BiO₃ has rearranged, moving an atom of O by 1.3 Å, much as in the joined cell. Its bare levels are that slab's, and the work is measured against it.", "Alone, the slab of SiO₂ has rearranged, moving an atom of Si by 1.6 Å. Its bare levels are that slab's, and the work is measured against it."]}, "run_times": ["structure search with the learned potential PET-MAD and D3 (256 atoms): 1,426 s on 16 vCPUs (AMD EPYC).", "r²SCAN+rVV10 potentials and edges of a bulk crystal in our DFT code (14 atoms): 13 s on 16 vCPUs (Intel Xeon).", "HSE06 band edges of a bulk crystal in our DFT code (14 atoms): 165 s on 16 vCPUs (Intel Xeon).", "r²SCAN+rVV10 potentials and edges of a bulk crystal in our DFT code (36 atoms): 17 s on 16 vCPUs (Intel Xeon).", "HSE06 band edges of a bulk crystal in our DFT code (36 atoms): 9 s on 60 vCPUs (AMD EPYC).", "r²SCAN+rVV10 relaxation of a slab in our DFT code, 3 runs (112 to 256 atoms): 783 to 3,806 s each on 16 vCPUs (AMD EPYC, Intel Xeon).", "r²SCAN+rVV10 single point of a slab in our DFT code (256 atoms): 1,042 s on 60 vCPUs (Intel Xeon).", "r²SCAN+rVV10 single point of a slab in our DFT code (112 atoms): 427 s on 16 vCPUs (Intel Xeon).", "r²SCAN+rVV10 relaxation of a slab in our DFT code (144 atoms): 175 s on 16 vCPUs (Intel Xeon).", "r²SCAN+rVV10 single point of a slab in our DFT code (144 atoms): 83 s on 16 vCPUs (AMD EPYC)."]}